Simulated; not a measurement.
{"reaction": "NbI5 + SiH2Cl2 → NbHI4 + SiHCl2I", "what": "Exchange of ligands in the gas: I on Nb changes places with H on the Si of SiH2Cl2.", "about": "One reaction of two uncharged molecules in the gas. The first is a precursor for atomic layer or chemical vapour deposition, a fragment of one or the product of its earlier exchanges, and the other a co-reactant, etchant, by-product or radical that it may meet. Such reactions run where doses overlap, and are only analogues of those on a surface. The reaction was listed by rule, so the same pair may react faster in another way, and its molecules may never have been made. Each is taken as a monomer, though some, such as BH3 and many of Al's, dimerise. Formulas show which atoms are joined, and no multiple bonds.", "method": {"program": "PySCF 2.15.1, in Gaussian basis sets with density fitting. Elements beyond Kr have scalar-relativistic core potentials, and lighter ones no relativity.", "search": "The learned potential OrbMol-v2 searched each molecule's shapes, conformers and spins. It sought the path from random guesses with the bonds half made, and by drawing the free molecules together, and followed each saddle down on both sides. Isomers of one complex are taken to interconvert freely.", "structures": "The lowest few forms of each molecule and the lowest path's saddles were relaxed in ωB97X-D3(BJ), in def2-TZVP with def2-SVP on C and H. So were that path's intermediates, and the reactants' complex and the deepest one where the potential binds them by over 34 kJ/mol, in one whole spin. That functional also gave the harmonic vibrations (by finite differences), the dipoles, the Mayer bond orders and the Hirshfeld charges, whose free atoms are spherical, spin-restricted Hartree–Fock ones.", "energies": "Single points on those structures in def2-TZVPD, with no counterpoise correction. ωB97M-V is the main method, and each molecule has the spin that is lowest in it. Open shells are unrestricted, and so is a singlet saddle, pair's complex or molecule with a partly filled d shell, where ωB97X-D3(BJ) finds that lower. Those states were tested for stability only in that functional, from which the others start. The d⁰ molecules of Cr, Ru and Os were tested too, unless a doubt says otherwise, but are taken as open shells only where all four functionals prefer that by 8 kJ/mol or more, since exact exchange favours it. Other singlet molecules are restricted and untested. r²SCAN has no exact exchange, and usually puts barriers too low. Spin–orbit coupling is left out, but for the levels of free O, OH and halogen atoms, which are from separate first-order PBE0 runs in our DFT code.", "CCSD(T)": "On restricted Hartree–Fock orbitals with a frozen core, in def2-TZVPP, plus MP2's change on going to def2-QZVPP. It isn't extrapolated to a complete basis. Transition metals' outer s and p shells, and the d shells of Ga to Br and In to I, are correlated in these valence bases with no counterpoise correction, which overbinds their saddles and complexes (by up to 26 kJ/mol, or 39%, in a few tests in MP2).", "thermal_terms": "Ideal gases at 1 bar, of rigid rotors with unscaled harmonic vibrations, each in one conformer. The entropy of modes under about 100 cm⁻¹ is damped by Grimme's formula. All the methods share these terms.", "rates": "Transition-state theory from the free reactants over each saddle, with Eckart's tunnelling. That is in series with their meeting, as hard spheres 5 Å across, and with the products' parting, by detailed balance with such a meeting (or for a single product, with its falling apart at kT/h). They're forward rates, in the limit of high pressure, with any complex in a steady state. An error of 10 kJ/mol changes one eightfold at 300 °C. The shared entropies' error can be tenfold too, and isn't in the spread."}, "known_errors": ["Against measurements on small molecules, ωB97M-V missed three of our five marks. Its reaction enthalpies are off by 7 kJ/mol on average (8%) in 27 cases with no transition metal, which passed, and by 20 (24%) in 14 with one, which missed. Its 16 rates of abstraction are off threefold on average, which passed. Its 12 other rates are off twentyfold, and their changes between like cases by 106%, which missed. The worst are its only two of transition metals: Ti(NMe2)4 with NH3 is ten million times too slow, for no known reason, and Fe(CO)4 with H2, which changes spin, 20,000 times too fast. Its 20 activation energies are off by 7 kJ/mol (42%), which missed. In that order CCSD(T), which lacks that Ti case, is off by 6%, 16%, elevenfold, eightfold and 21%. Four more cases have no calculated rate. Nearly all the rates are of silanes and germanes, and none is of Mo, W, Ru, Rh or Ir, nor of an exchange between centres, a silylation, an addition to an oxo or a transfer of O.", "In 47 random cases with a rate, most of them small, a separate search from other random starts gave one over ten times higher in 1 (2%), by 300,000 times, and over ten times lower in 2.", "DFT refines only the potential's lowest saddle for a stage, unless that fails. "], "molecules": {"NbI5": {"spin": "singlet", "reacting_bonds": ["Nb–I 2.60 Å, order 1.27"], "charges_e": ["Nb +0.46"], "dipole_D": 0.14, "symmetry_number": 6}, "SiH2Cl2": {"spin": "singlet", "reacting_bonds": ["Si–H 1.47 Å, order 0.94"], "charges_e": ["Si +0.35"], "dipole_D": 1.23, "symmetry_number": 2}, "NbHI4": {"spin": "singlet", "reacting_bonds": ["Nb–H 1.69 Å, order 0.92"], "charges_e": ["Nb +0.45"], "dipole_D": 0.61, "symmetry_number": 2}, "SiHCl2I": {"spin": "singlet", "reacting_bonds": ["Si–I 2.40 Å, order 1.21"], "charges_e": ["Si +0.30"], "dipole_D": 0.76, "symmetry_number": 1}}, "reaction_enthalpy_at_298_K_kJ_mol": {"ωB97M-V": -6.8, "PW6B95-D3(BJ)": 16.1, "PBE0-D3(BJ)": 6.1, "r²SCAN-D4": 8.2, "CCSD(T)": 12.0, "range": "22.9 kJ/mol, 233% of their mean size", "signs": "differ"}, "of_which_zero_point_kJ_mol": 0.0, "reaction_entropy_at_298_K_J_mol_K": 15.8, "ωB97M-V_reaction_free_energy_at_1_bar_kJ_mol": {"100 °C": -13.0, "200 °C": -15.0, "300 °C": -17.1, "400 °C": -19.3}, "paths": [{"whole_spin": "singlet", "tries": 192, "path": "The lowest found. A lower one may exist.", "stages": [{"saddle_between": "the reactants' complex and the products' complex, by descents in DFT", "imaginary_mode_cm-1": "50i", "enthalpy_over_the_free_reactants_at_298_K_kJ_mol": {"ωB97M-V": 60.2, "PW6B95-D3(BJ)": 47.1, "PBE0-D3(BJ)": 46.3, "r²SCAN-D4": 64.3, "range": "18.0 kJ/mol, 33% of their mean size", "signs": "agree"}, "of_which_zero_point_kJ_mol": 2.6, "entropy_at_298_K_J_mol_K": -187.7, "parting": ["Nb–I 2.88 Å, order 0.68", "Si–H 1.65 Å, order 0.37"], "forming": ["Nb–H 1.80 Å, order 0.48", "Si–I 2.60 Å, order 0.76"], "other_bonds_between_the_two": ["Nb–Si 3.27 Å, order 0.22"], "charge_on_the_first_reactants_atoms_e": 0.16, "structure_Å": "Nb 0.00 0.00 0.00; I -0.15 0.17 -2.58; I -1.25 2.59 -0.14; I 2.24 1.28 0.51; I 1.07 -2.33 0.35; I -2.39 -0.85 0.71; Cl -1.07 0.59 3.88; Si -0.99 2.02 2.38; H -0.22 0.77 1.61; H 0.21 2.83 2.62; Cl -2.71 3.03 2.86"}]}], "rates": {"°C": [100, 200, 300, 400], "log10_rate_constant_cm3_per_molecule_and_s": {"ωB97M-V": [-24.7, -22.8, -21.6, -20.7], "PW6B95-D3(BJ)": [-22.9, -21.4, -20.4, -19.6], "PBE0-D3(BJ)": [-22.8, -21.3, -20.3, -19.6], "r²SCAN-D4": [-25.3, -23.3, -21.9, -21.0], "range": [2.5, 2.0, 1.6, 1.4]}, "ωB97M-V_log10_chance_per_collision": [-15.1, -13.3, -12.0, -11.2], "ωB97M-V_limited_at_300_°C_by": "a saddle", "ωB97M-V_tunnelling_factor_at_the_highest_saddle": [1.0, 1.0, 1.0, 1.0]}, "run_times": ["search over shapes, conformers and spins, with the learned potential OrbMol-v2, 4 runs (5 to 6 atoms): 13 to 17 s each on 4 vCPUs (AMD EPYC, Intel Xeon).", "ωB97X-D3(BJ) relaxations and vibrations, and single points in four functionals, in PySCF, 3 runs (5 to 6 atoms): 113 to 2,190 s each on 8 vCPUs (AMD EPYC).", "ωB97X-D3(BJ) relaxations and vibrations, and single points in four functionals, in PySCF (5 atoms): 66 s on 4 vCPUs (AMD EPYC).", "search for a reaction's path, with the learned potential OrbMol-v2, 2 runs (11 atoms): 188 to 383 s each on 16 vCPUs (AMD EPYC, Intel Xeon).", "ωB97X-D3(BJ) saddle search and vibrations, and single points in four functionals, in PySCF (11 atoms): 10,267 s on 16 vCPUs (AMD EPYC).", "CCSD(T) in a triple-zeta basis, and MP2 in that and a quadruple-zeta one, in PySCF (6 atoms): 2,899 s on 32 vCPUs (AMD EPYC).", "CCSD(T) in a triple-zeta basis, and MP2 in that and a quadruple-zeta one, in PySCF (5 atoms): 63 s on 4 vCPUs (AMD EPYC).", "CCSD(T) in a triple-zeta basis, and MP2 in that and a quadruple-zeta one, in PySCF (6 atoms): 1,899 s on 16 vCPUs (Intel Xeon).", "CCSD(T) in a triple-zeta basis, and MP2 in that and a quadruple-zeta one, in PySCF (5 atoms): 155 s on 8 vCPUs (AMD EPYC)."]}